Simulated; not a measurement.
{"formula": "La2GeB2O8", "space_group": "Pbcn", "property": "effective masses", "method": {"name": "r²SCAN without spin–orbit coupling or phonons, as the bare bands' conductivity masses, averaged over each edge's carriers at 300 K", "program": "The DFT code and BoltzTraP2 26.3.1", "known_error": "We have no test on bands as narrow as its holes', whose masses depend strongly on the functional, and whose real carriers often hop as small polarons, while in our tests the electrons' masses of 12 semiconductors were 8% off HSE06's."}, "notes": ["A carrier's mass is the harmonic mean over directions.", "The distance to the next band is the least at one k-point, among the states within 0.1 eV of the edge.", "A density-of-states mass gives the effective density of states at 300 K, and can lie under the conductivity mass where a band isn't parabolic.", "Coordinates of k are in the reciprocal axes of the conventional cell.", "The remaining notes are on the crystal's structure and ground state.", "The gap in r²SCAN is typically 20 to 30% too narrow, by our tests."], "structure": {"cell": {"a": 13.911, "b": 4.55, "c": 9.665}, "sites": [["La", "8d", 0.1404, 0.041, 0.0263], ["Ge", "4c", 0, 0.5783, 0.25], ["B", "8d", 0.2005, 0.4653, 0.2947], ["O", "8d", 0.0051, 0.2057, 0.8971], ["O", "8d", 0.1056, 0.3588, 0.2338], ["O", "8d", 0.193, 0.4614, 0.4425], ["O", "8d", 0.2226, 0.235, 0.7387]], "relaxed_in": "r²SCAN", "starting_structure": "a guess, made by putting other elements into another crystal's structure, and relaxing or resizing it with learned potentials"}, "values": {"electron_mass_mₑ": 1.4, "electron_masses_by_direction_mₑ": {"along b": 1.1, "along c": 1.1, "along a": 3.0}, "electron_density_of_states_mass_mₑ": 1.2, "effective_density_of_conduction_states_at_300_K_per_cm3": 3.3e+19, "conduction_bottom_at": "Γ", "distance_to_the_next_conduction_band_eV": 0.0, "hole_mass_mₑ": 3.7, "hole_masses_by_direction_mₑ": {"along b": 1.7, "along c": 5.8, "along a": 14}, "hole_density_of_states_mass_mₑ": 5.1, "effective_density_of_valence_states_at_300_K_per_cm3": 2.9e+20, "valence_top_at": "near k = (0, 0, 0.22)", "distance_to_the_next_valence_band_eV": 0.0}, "ground_state": {"method": "r²SCAN", "program": "dft", "energy_above_hull_meV_per_atom": 2, "magnetic_order": "none"}, "run_times": {"this_property": ["r²SCAN single point with band energies, 6 runs (52 atoms, 16 k-points): from 16 s (bands at 26 k-points) to 1.9 min (bands at 320 k-points) on 16 vCPUs (AMD EPYC), summing to 6.7 min.", "BoltzTraP2, band interpolation and Boltzmann transport (52 atoms, 28 bands, 280 irreducible k-points): 11 s on 4 vCPUs (AMD EPYC).", "Together these used 1.8 vCPU-hours."]}}